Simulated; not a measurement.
{"formula": "Rb3Ga(IO3)6", "space_group": "P-1", "property": "orbital make-up of the electronic states", "method": {"name": "r²SCAN, with Löwdin's projections of the states", "program": "our DFT code", "known_error": "In our tests on 61 crystals, our DFT code and VASP agreed within 0.05 eV on a centre and 1 point on a share nine times in ten, but another choice of orbitals often changes a share by 10 to 60% of itself, and typically moves a centre by 0.1 eV, or by 0.3 for an early metal's d and 0.7 for a metal's p."}, "notes": ["Our DFT code projects the states on free atoms' orbitals, made orthogonal by Löwdin's method, and our own script averages over energy, so counts and shares are approximate.", "A shell's centre is the mean energy of the middle 80% of its filled states, over all its element's atoms, and its marks are the means around their 10% and 90% points. Its count includes its share of the bonds, so a formally empty shell has one too.", "What a shell has below the lowest energy that is counted, as in the 2s bands of N, O and F, is left out, so its count can be short.", "Energies are from the valence-band top, and states are counted down to −12 eV, or −17 for Rb 4p and Ga 4s. A shell may have gaps between its marks, so its centre is a mean and needn't be a level. Weight in a distant band can pull a mark far out, and the centre too.", "The shares of the highest filled and the lowest empty state are means over any states that are degenerate with them. Those within 0.3 eV can differ, since a flatter band nearby can outweigh that state.", "The rest of the states lies in shells that aren't named, such as most elements' outer s, or in no orbital, as between the atoms. Most metals' empty p shells aren't projected on, so their neighbours' counts and shares take in part of that weight.", "These states are calculated without spin–orbit coupling, which would split I 5p and Rb 4p.", "The remaining notes are on the crystal's structure and ground state.", "The gap in r²SCAN is typically 20 to 30% too narrow, by our tests."], "structure": {"cell": {"a": 7.045, "b": 7.045, "c": 10.645, "alpha": 88.31, "beta": 70.58, "gamma": 73.18}, "sites": [["Rb", "1a", 0, 0, 0], ["Rb", "2i", 0.1671, 0.0214, 0.6028], ["Ga", "1e", 0.5, 0.5, 0], ["I", "2i", 0.0191, 0.5317, 0.8121], ["I", "2i", 0.4087, 0.4475, 0.3562], ["I", "2i", 0.448, 0.947, 0.1871], ["O", "2i", 0.0367, 0.5469, 0.3279], ["O", "2i", 0.0879, 0.2009, 0.184], ["O", "2i", 0.1917, 0.5365, 0.0512], ["O", "2i", 0.2849, 0.1652, 0.8151], ["O", "2i", 0.3042, 0.8386, 0.3295], ["O", "2i", 0.3381, 0.5712, 0.6244], ["O", "2i", 0.4095, 0.1932, 0.3861], ["O", "2i", 0.4342, 0.7937, 0.0532], ["O", "2i", 0.4798, 0.5942, 0.8272]], "relaxed_in": "r²SCAN", "starting_structure": "a guess, made by putting other elements into another crystal's structure, and relaxing or resizing it with learned potentials"}, "values": {"filled_shells": {"Rb 4p": {"electrons_per_atom": 6.0, "centre_eV": -8.69, "lower_mark_eV": -8.9, "upper_mark_eV": -8.4}, "Ga 4s": {"electrons_per_atom": 0.5, "centre_eV": -6.82, "lower_mark_eV": -11.2, "upper_mark_eV": -3.0}, "Ga 4p": {"electrons_per_atom": 0.8, "centre_eV": -4.78, "lower_mark_eV": -9.2, "upper_mark_eV": -2.0}, "I 5p": {"electrons_per_atom": 2.2, "centre_eV": -5.2, "lower_mark_eV": -7.5, "upper_mark_eV": -2.4}, "O 2p": {"electrons_per_atom": 5.0, "centre_eV": -2.48, "lower_mark_eV": -6.0, "upper_mark_eV": -0.9}}, "shares_within_0.3_eV_of_the_valence_band_top_percent": {"O 2p": 76, "I 5p": 9, "the rest": 15}, "shares_within_0.3_eV_of_the_conduction_band_bottom_percent": {"I 5p": 53, "O 2p": 23, "Ga 4s": 4, "Ga 4p": 2, "the rest": 17}, "shares_of_the_highest_filled_state_percent": {"O 2p": 75, "I 5p": 9, "the rest": 16}, "shares_of_the_lowest_empty_state_percent": {"I 5p": 56, "O 2p": 21, "Ga 4p": 3, "Ga 4s": 3, "the rest": 18}}, "ground_state": {"method": "r²SCAN", "program": "our DFT code", "energy_above_hull_meV_per_atom": 2, "magnetic_order": "none"}, "notes_on_the_results": {"notes": ["The highest energy at which Rb 4p holds most of the states is −8.51 eV, and the next band begins 1.00 eV above that."]}, "run_times": {"this_property": ["Our DFT code, r²SCAN single point with density of states (28 atoms, 48 k-points, 486-point k-mesh for the density of states): 2.2 min on 16 vCPUs (Intel Xeon)."]}}